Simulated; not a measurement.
{"material": "Pm-3m YAg(111) on P6₃/mmc BN(0001)", "family": "metals on semiconductors and insulators", "design": {"substrate": "BN", "film": "YAg", "fit": 1}, "method": "One abrupt interface between two stoichiometric slabs in vacuum, at 0 K, with the film strained to the substrate. Each crystal was relaxed beforehand in r²SCAN+rVV10 in VASP. The learned potential PET-MAD ranked its faces and endings, and with D3 chose the arrangement, and but for a ferromagnet set the film's thinning and inner displacements and each slab's far face, which DFT holds as they are. r²SCAN+rVV10 in our DFT code (PAW, 480 eV, dipole correction) relaxed up to 6 Å on each side of the interface, and the same atoms of each slab alone, for up to three pairs of endings. The values are those of the pair with the highest work of separation less what its two cuts cost in the potential. Band edges are those of the unstrained bulk crystals in HSE06, plus any spin–orbit shift from r²SCAN in VASP, lined up by the atoms' potentials in each slab's middle, and followed to the interface along any field there.", "check_against_measurements": {"summary": "The barriers were compared with published measurements on 249 pairs, whatever face was measured and with a pair's two barriers related by its measured gap, and were 0.45 eV off for electrons and 0.53 for holes (root mean square), with the largest misses on wide gaps. Their differences between two substrates under one metal beat predicting none, though for electrons only narrowly without the gaps of over 5 eV, but those between two metals on one substrate didn't: they were 0.44 eV off against 0.38, though 70% of those measured at 0.2 eV or more had the right sign. The works were compared with those of 62 pairs, mostly from liquid drops on ceramics or glass and then raised by 28% (the median by which the solid metals' calculated surface energies exceed their liquids' measured surface tensions), and were 0.76 J/m² too high on average, most of all on nitrides, SiC and diamond, and their differences were worse than predicting none (1.04 against 0.54 J/m²). The dipole is unchecked. Where two metals' barriers were calculated to differ by 0.65 eV or more, the measured difference was typically a third of that, so a ranking of metals is the calculation's, and may not hold in real contacts. The 25 electron barriers that were calculated at 0.6 eV or less, with 1.5 eV or more for holes, were 0.5 eV too low on average. About a fifth of the library was added after this comparison: most of its magnets, ordered alloys and semimetals, every crystal of over 24 atoms, and those with Pr, Nd or a noble gas. Eleven electron barriers with those metals, seven of them Cr's, were then 0.77 eV off, or 0.43 without Cr on BN, which was 2.2 eV too low. Three more were stopped unfinished.", "properties": {"electron barrier": {"bar": "missed, with an error in a change of substrate of 0.63 eV, against a bar of 0.40 and 1.31 for predicting no change", "least_change_taken_as_resolved": "0.65 eV"}, "hole barrier": {"bar": "missed, with an error in a change of substrate of 0.80 eV, against a bar of 0.40 and 1.71 for predicting no change", "least_change_taken_as_resolved": "0.8 eV"}}, "failed": {"a barrier's change between two metals on one substrate": "an error of 0.44 eV, against a bar of 0.40 and 0.38 for predicting no change", "work of separation": "an error in a change of 1.04 J/m², against a bar of 0.45 and 0.54 for predicting no change"}}, "known_limit": "Against measurements of liquid metals on crystals with a gap, this method's works of separation did worse than predicting no change. They are those of ideal, clean faces, and can be many times the measured ones, above all on diamond, SiC and nitrides. Where a line on other endings gives only their values, their warnings weren't printed. Such an ending may have a field, charge in its bands, next to no gap or rearranged atoms, as about half of those in a test of junctions did.", "warnings": ["Nothing tests whether the two crystals would react, or whether this interface could be grown. Other faces, endings or oxygen contents can give very different values."], "substrate": {"formula": "BN", "space_group": "P6_3/mmc", "lattice_lengths_A": [2.502, 2.502, 6.471], "face": "(0001)", "cells_in_the_ending": 1, "outer_planes_before_relaxing": "BN, BN at 3.2 Å", "hse06_gap_eV": 5.52, "spin_orbit_coupling_included": false, "bare_ionisation_energy_eV": 6.58, "bare_electron_affinity_eV": 1.07}, "film": {"formula": "YAg", "space_group": "Pm-3m", "lattice_lengths_A": [3.61, 3.61, 3.61], "face": "(111)", "cells_in_the_ending": 1, "outer_planes_before_relaxing": "Y, Ag at 1.0 Å, Y at 2.1 Å", "bare_work_function_eV": 2.59}, "fit": "1 cell of YAg(111) on 4 of BN(0001), with [1-10] along [11-20], in 21.7 Å² and 60 atoms; the film is strained by −2.0% and −2.0% in the plane and +1.9% along its normal", "values": {"electron_barrier_eV": 0.77, "hole_barrier_eV": 4.74, "work_of_separation_J_per_m2": 0.42, "shortest_distance_across_A": 2.85, "interface_dipole_eV": 0.75}, "standard_errors": {"work_of_separation_J_per_m2": 0.01, "electron_barrier_eV": 0.34, "hole_barrier_eV": 0.34, "interface_dipole_eV": 0.1, "shortest_distance_across_A": 0.1}, "definitions": {"electron_barrier_eV": "The substrate's conduction edge less the Fermi level.", "hole_barrier_eV": "The Fermi level less the substrate's valence edge.", "work_of_separation_J_per_m2": "The energy to part the interface into two relaxed slabs, with the film still strained.", "shortest_distance_across_A": "The shortest distance between an atom of the substrate and one of the film.", "interface_dipole_eV": "How far joining raises the film's levels against the substrate's, from where a common vacuum level puts them.", "standard_errors": "Rough allowances for tied endings, a field in a slab or charge in r²SCAN's bands. They aren't statistical, and leave out the method's own error."}, "search": ["the learned potential PET-MAD, with D3's dispersion, relaxed 32 placings of 2 pairs of endings, and has a work of separation of 0.34 J/m² for this one", "BN ends, before relaxing and in one cell of its face, in BN, BN at 3.2 Å", "YAg ends, before relaxing and in one cell of its face, in Y, Ag at 1.0 Å, Y at 2.1 Å"], "other_endings": ["in the same DFT with YAg ending in Ag, Y at 1.0 Å, Ag at 2.1 Å, which ranks 0.02 J/m² behind: electron barrier 1.45 eV, hole barrier 4.06 eV, dipole +0.96 eV and work of separation 0.41 J/m²", "another pair of endings ties with the first, in this ranking or in the potential's alone, so its values could have come first"], "bonding": "shortest distance across 2.85 Å (Y–N, the film's atom first); contacts within 1.17 times their covalent radii and 0.7 Å of both atoms' shortest: Y–N 13.8 per nm² at 2.85–2.87 Å, Y–B 13.8 per nm² at 2.94–2.95 Å", "structure": {"cell_A": [[5.005, 0.0, 0.0], [-2.502, 4.334, 0.0], [0.0, 0.0, 44.8]], "symbols": "B N B N B N B N B N B N B N B N B N B N B N B N B N B N B N B N B N B N B N B N B N B N B N B N Ag Y Ag Y Ag Y Ag Y Ag Y Ag Y", "substrate_atoms": 48, "positions_from_the_learned_potential_A": [[0.02, 1.44, 7.27], [1.27, 0.72, 7.27], [1.24, 0.71, 10.59], [-0.01, 1.44, 10.59], [0.0, 1.44, 13.96], [1.25, 0.72, 13.96], [1.25, 0.72, 17.19], [0.0, 1.44, 17.19], [0.01, 1.45, 20.54], [1.26, 0.73, 20.54], [1.26, 0.71, 23.77], [-0.0, 1.42, 23.87], [-1.23, 3.61, 7.27], [0.02, 2.89, 7.27], [-0.01, 2.88, 10.59], [-1.26, 3.6, 10.59], [-1.25, 3.61, 13.96], [0.0, 2.89, 13.96], [0.0, 2.89, 17.19], [-1.25, 3.61, 17.19], [-1.24, 3.62, 20.54], [0.01, 2.89, 20.55], [-0.0, 2.87, 23.9], [-1.26, 3.6, 23.87], [2.52, 1.44, 7.27], [3.77, 0.72, 7.27], [3.74, 0.71, 10.59], [2.49, 1.44, 10.59], [2.5, 1.44, 13.96], [3.75, 0.72, 13.96], [3.75, 0.72, 17.19], [2.5, 1.44, 17.19], [2.51, 1.45, 20.53], [3.76, 0.73, 20.54], [3.73, 0.71, 23.78], [2.5, 1.43, 23.62], [1.27, 3.61, 7.27], [2.52, 2.89, 7.27], [2.49, 2.88, 10.59], [1.24, 3.6, 10.59], [1.25, 3.61, 13.96], [2.5, 2.89, 13.96], [2.5, 2.89, 17.19], [1.25, 3.61, 17.19], [1.26, 3.62, 20.54], [2.51, 2.89, 20.54], [2.5, 2.86, 23.77], [1.25, 3.6, 23.87], [-0.01, 2.87, 37.53], [2.49, 1.42, 36.81], [2.49, 4.31, 35.71], [-0.01, 2.87, 34.65], [2.49, 1.42, 33.67], [2.49, 4.31, 32.57], [-0.01, 2.87, 31.51], [2.5, 1.42, 30.44], [2.5, 4.31, 29.3], [-0.0, 2.86, 28.35], [2.5, 1.42, 27.32], [2.5, 4.31, 26.19]], "relaxed_positions_A": [[0.02, 1.44, 7.27], [1.27, 0.72, 7.27], [1.24, 0.71, 10.59], [-0.01, 1.44, 10.59], [0.0, 1.44, 13.96], [1.25, 0.72, 13.96], [1.25, 0.72, 17.19], [0.0, 1.44, 17.19], [0.01, 1.45, 20.48], [1.26, 0.72, 20.48], [1.26, 0.71, 23.72], [-0.0, 1.42, 23.81], [-1.23, 3.61, 7.27], [0.02, 2.89, 7.27], [-0.01, 2.88, 10.59], [-1.26, 3.6, 10.59], [-1.25, 3.61, 13.96], [0.0, 2.89, 13.96], [0.0, 2.89, 17.19], [-1.25, 3.61, 17.19], [-1.25, 3.61, 20.48], [0.01, 2.89, 20.49], [-0.0, 2.87, 23.89], [-1.26, 3.6, 23.81], [2.52, 1.44, 7.27], [3.77, 0.72, 7.27], [3.74, 0.71, 10.59], [2.49, 1.44, 10.59], [2.5, 1.44, 13.96], [3.75, 0.72, 13.96], [3.75, 0.72, 17.19], [2.5, 1.44, 17.19], [2.51, 1.45, 20.48], [3.76, 0.72, 20.48], [3.74, 0.71, 23.72], [2.5, 1.42, 23.61], [1.27, 3.61, 7.27], [2.52, 2.89, 7.27], [2.49, 2.88, 10.59], [1.24, 3.6, 10.59], [1.25, 3.61, 13.96], [2.5, 2.89, 13.96], [2.5, 2.89, 17.19], [1.25, 3.61, 17.19], [1.26, 3.61, 20.48], [2.51, 2.89, 20.48], [2.5, 2.86, 23.72], [1.26, 3.6, 23.81], [-0.0, 2.87, 37.57], [2.5, 1.42, 36.85], [2.5, 4.31, 35.75], [-0.01, 2.86, 34.69], [2.5, 1.42, 33.71], [2.5, 4.31, 32.6], [-0.0, 2.86, 31.54], [2.5, 1.42, 30.51], [2.48, 4.32, 29.42], [-0.02, 2.87, 28.4], [2.49, 1.42, 27.35], [2.49, 4.32, 26.28]], "largest_force_eV_per_A": 0.048}, "run_times": ["structure search with the learned potential PET-MAD and D3 (60 atoms): 208 s on 16 vCPUs (AMD EPYC).", "r²SCAN+rVV10 potentials and edges of a bulk crystal in our DFT code (4 atoms): 3 s on 16 vCPUs (AMD EPYC).", "HSE06 band edges of a bulk crystal in our DFT code (4 atoms): 4 s on 16 vCPUs (AMD EPYC).", "r²SCAN+rVV10 relaxation of a slab in our DFT code, 5 runs (12 to 60 atoms): 17 to 86 s each on 16 vCPUs (AMD EPYC, Intel Xeon).", "r²SCAN+rVV10 single point of a slab in our DFT code, 5 runs (12 to 60 atoms): 20 to 86 s each on 16 vCPUs (AMD EPYC)."]}